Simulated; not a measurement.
{"material": "P4/nmm BiOBr(001) on F-43m ZnSe(100)", "family": "junctions of semiconductors and insulators", "design": {"substrate": "ZnSe", "film": "BiOBr", "fit": 1}, "method": "One abrupt interface between two stoichiometric slabs in vacuum, at 0 K, with the film strained to the substrate. Indices are on the axes of each space group's standard setting. Each crystal was relaxed beforehand in r²SCAN+rVV10 in VASP. The learned potential PET-MAD ranked its faces and endings, and with D3 chose the arrangement, and but for magnetic metals and some other magnets set the film's thinning and inner displacements and each slab's far face, which DFT holds as they are. r²SCAN+rVV10 in our DFT code (PAW, 480 eV, dipole correction) relaxed up to 6 Å on each side of the interface, and the same atoms of each slab alone, for up to three pairs of endings. The values are those of the pair with the highest work of separation less the cost of its two cuts, which is the potential's less what the bare slabs gain in DFT. Band edges are those of the unstrained bulk crystals in HSE06, plus any spin–orbit shift, lined up by the atoms' potentials in each slab's middle, and followed to the interface along any field there. The spin–orbit shifts of BiOBr are HSE06's own, on that build. They're how far the whole zone's edges move, against the mean potential, when the coupling is turned on. The spin–orbit shifts of ZnSe are from r²SCAN in VASP.", "check_against_measurements": {"summary": "The valence offsets were compared with published measurements on 103 pairs, whatever face was measured, and the conduction offsets on 40, many of them derived from measured gaps. They were 0.91 and 0.93 eV off (root mean square). Half of the valence offsets were within 0.38 eV, but 19 missed by over 1 eV, and the worst by 3.9 eV. Sorted afterwards, those with a face that is said to be made neutral by a partly filled plane, or with a warning of a field, did no better than predicting no change, and those with a gap of over 6 eV were about 1.2 eV off. The work and the dipole are unchecked. About a fifth of the library was added after this comparison: most of its magnets, ordered alloys and semimetals, every crystal of over 24 atoms, and those with Pr, Nd or a noble gas.", "properties": {"valence offset": {"bar": "missed, with a mean error in a change of 0.92 eV, against a bar of 0.35 and 1.76 for predicting no change", "least_change_taken_as_resolved": "0.95 eV"}, "conduction offset": {"bar": "missed, with a mean error in a change of 0.70 eV, against a bar of 0.35 and 1.42 for predicting no change", "least_change_taken_as_resolved": "0.95 eV"}}}, "known_limit": "Our DFT code often warns that a k-mesh, which is shifted off Γ, lacks the crystal's symmetry. For 107 bulk crystals with that warning, the HSE06 gaps were within 0.1 eV of VASP's. Its effect on the slabs is untested.", "warnings": ["Nothing tests how far the two crystals would react in time, or whether this interface could be grown. Other faces, endings or oxygen contents can give very different values."], "caution": "Some of these results are doubtful; see the notes after them.", "substrate": {"formula": "ZnSe", "space_group": "F-43m", "lattice_lengths_A": [5.645, 5.645, 5.645], "face": "(100)", "cells_in_the_ending": 2, "outer_planes_before_relaxing": "Zn, Se₂ at 1.4 Å, Zn₂ at 2.8 Å", "on_the_relaxed_bare_face": "each element's outermost atom lies at a depth of 0.0 Å for Zn and 0.1 Å for Se", "hse06_gap_eV": 2.34, "r2scan_rvv10_gap_without_spin_orbit_coupling_eV": 1.87, "spin_orbit_coupling_included": true, "bare_ionisation_energy_eV": 5.85, "bare_electron_affinity_eV": 3.51}, "film": {"formula": "BiOBr", "space_group": "P4/nmm", "lattice_lengths_A": [3.926, 3.926, 8.146], "face": "(001)", "cells_in_the_ending": 1, "outer_planes_before_relaxing": "Br, Bi at 1.5 Å, O₂ at 2.8 Å", "on_the_relaxed_bare_face": "each element's outermost atom lies at a depth of 0.0 Å for Br, 1.6 Å for Bi and 2.8 Å for O", "note": "The lattice lengths are the unstrained crystal's, and the bare levels the strained film's.", "hse06_gap_eV": 2.68, "r2scan_rvv10_gap_without_spin_orbit_coupling_eV": 2.52, "spin_orbit_coupling_included": true, "bare_ionisation_energy_eV": 7.86, "bare_electron_affinity_eV": 5.18}, "fit": "2 cells of BiOBr(001) on 2 of ZnSe(100), with [1-10] along [001], in 31.9 Å² and 64 atoms; the film is strained by +1.7% and +1.7% in the plane and −1.9% along its normal", "values": {"valence_offset_eV": -2.41, "conduction_offset_eV": -2.08, "work_of_separation_J_per_m2": 0.4, "shortest_distance_across_A": 2.98, "interface_dipole_eV": -0.41, "alignment": "staggered (type II), with the lower conduction edge in BiOBr and the higher valence edge in ZnSe"}, "standard_errors": {}, "definitions": {"valence_offset_eV": "The film's valence edge less the substrate's.", "conduction_offset_eV": "The film's conduction edge less the substrate's.", "work_of_separation_J_per_m2": "The energy to part the interface into two relaxed slabs, with the film still strained.", "shortest_distance_across_A": "The shortest distance between an atom of the substrate and one of the film.", "interface_dipole_eV": "How far joining raises the film's levels against the substrate's, from where a common vacuum level puts them."}, "search": ["the learned potential PET-MAD, with D3's dispersion, relaxed 32 placings of 2 pairs of endings, and has a work of separation of 0.48 J/m² for this one", "ZnSe(100) is made neutral by a partly filled outer plane, and ends, before relaxing and in 2 cells of its face, in Zn, Se₂ at 1.4 Å, Zn₂ at 2.8 Å", "BiOBr ends, before relaxing and in one cell of its face, in Br, Bi at 1.5 Å, O₂ at 2.8 Å"], "other_endings": null, "bonding": "shortest distance across 2.98 Å (Br–Zn, the film's atom first); contacts within 1.17 times their covalent radii and 0.7 Å of both atoms' shortest: none", "structure": {"cell_A": [[3.991, 3.991, 0.0], [-3.991, 3.991, 0.0], [0.0, 0.0, 56.0]], "symbols": "Zn Se Se Zn Zn Se Se Zn Zn Se Se Zn Zn Se Se Zn Zn Se Se Zn Zn Se Se Zn Zn Se Se Zn Br Bi O O Bi Br Br Bi O O Bi Br Br Bi O O Bi Br Br Bi O O Bi Br Br Bi O O Bi Br Br Bi O O Bi Br", "substrate_atoms": 28, "positions_from_the_learned_potential_A": [[1.99, 2.0, 7.37], [-0.25, 2.0, 7.5], [0.24, 5.99, 7.49], [3.99, 3.99, 8.96], [-0.0, 3.99, 8.96], [1.99, 3.98, 10.39], [-2.0, 4.0, 10.39], [2.0, 2.0, 11.8], [2.0, 5.99, 11.8], [-0.0, 2.0, 13.21], [-0.0, 5.99, 13.21], [0.0, 0.0, 14.62], [0.0, 3.99, 14.62], [2.0, 3.99, 16.03], [-2.0, 3.99, 16.03], [2.0, 2.0, 17.44], [-2.0, 2.0, 17.44], [0.0, 2.0, 18.85], [0.0, 5.99, 18.85], [-3.98, 3.99, 20.29], [0.01, 3.99, 20.27], [1.99, 3.99, 21.66], [-1.98, 3.99, 21.66], [-1.99, 5.99, 23.11], [-1.99, 1.99, 23.12], [0.01, 1.77, 24.53], [0.01, 6.21, 24.52], [0.01, 3.99, 25.06], [0.02, 5.99, 48.63], [-1.99, 3.98, 47.07], [-3.97, 3.99, 45.85], [-1.98, 1.99, 45.85], [0.01, 5.98, 44.63], [-1.98, 3.99, 43.12], [0.02, 5.98, 40.61], [-1.98, 3.99, 39.09], [-3.97, 3.99, 37.87], [-1.98, 1.99, 37.87], [0.02, 5.98, 36.65], [-1.98, 3.99, 35.14], [0.02, 5.98, 32.62], [-2.0, 3.99, 31.15], [-3.98, 3.99, 29.91], [-1.98, 1.99, 29.92], [0.01, 5.97, 28.72], [-1.92, 3.99, 27.16], [0.02, 2.0, 48.63], [2.01, 3.98, 47.07], [0.02, 3.99, 45.85], [-1.98, 5.98, 45.85], [0.01, 1.99, 44.63], [2.01, 3.99, 43.12], [0.02, 1.99, 40.61], [2.01, 3.99, 39.09], [0.02, 3.99, 37.87], [-1.98, 5.98, 37.87], [0.02, 1.99, 36.65], [2.01, 3.99, 35.14], [0.02, 1.99, 32.62], [2.02, 3.99, 31.15], [0.01, 3.99, 29.92], [-1.98, 5.98, 29.91], [0.01, 2.01, 28.72], [1.94, 3.99, 27.16]], "relaxed_positions_A": [[1.99, 2.0, 7.37], [-0.25, 2.0, 7.5], [0.24, 5.99, 7.49], [3.99, 3.99, 8.96], [-0.0, 3.99, 8.96], [1.99, 3.98, 10.39], [-2.0, 4.0, 10.39], [2.0, 2.0, 11.8], [2.0, 5.99, 11.8], [0.0, 2.0, 13.21], [0.0, 5.99, 13.21], [0.0, 0.0, 14.62], [0.0, 3.99, 14.62], [2.0, 3.99, 16.03], [-2.0, 3.99, 16.03], [2.0, 2.0, 17.44], [-2.0, 2.0, 17.44], [0.0, 2.0, 18.85], [0.0, 5.99, 18.85], [-3.99, 3.99, 20.27], [0.0, 3.99, 20.26], [1.98, 3.99, 21.68], [-1.98, 3.99, 21.68], [-1.99, 5.99, 23.1], [-1.99, 2.0, 23.1], [0.01, 1.75, 24.55], [0.01, 6.23, 24.55], [0.01, 3.99, 24.92], [0.01, 5.99, 48.63], [-1.99, 3.99, 47.06], [-3.98, 3.99, 45.85], [-1.99, 2.0, 45.85], [0.01, 5.99, 44.63], [-1.98, 3.99, 43.12], [0.01, 5.99, 40.6], [-1.99, 3.99, 39.09], [-3.98, 3.99, 37.87], [-1.99, 1.99, 37.87], [0.01, 5.99, 36.65], [-1.98, 3.99, 35.13], [0.01, 5.99, 32.61], [-2.0, 3.99, 31.1], [-3.98, 3.99, 29.88], [-1.99, 1.99, 29.89], [0.01, 5.97, 28.67], [-1.94, 3.99, 27.16], [0.01, 2.0, 48.63], [2.0, 3.99, 47.06], [0.01, 3.99, 45.85], [-1.99, 5.99, 45.85], [0.01, 2.0, 44.63], [2.01, 3.99, 43.12], [0.01, 1.99, 40.6], [2.01, 3.99, 39.09], [0.01, 3.99, 37.87], [-1.99, 5.99, 37.87], [0.01, 2.0, 36.65], [2.01, 3.99, 35.13], [0.01, 1.99, 32.61], [2.02, 3.99, 31.1], [0.01, 3.99, 29.89], [-1.99, 5.99, 29.89], [0.01, 2.01, 28.67], [1.96, 3.99, 27.16]], "largest_force_eV_per_A": 0.032}, "notes_on_the_results": {"warnings": ["ZnSe's bare levels, and so the dipole, are those of its partly filled plane, and may be far from a real surface's. So may the line-up, where the crystals hardly bond.", "Alone, the slab of ZnSe has rearranged, moving an atom of Zn by 1.2 Å, much as in the joined cell. Its bare levels are that slab's, and the work is measured against it.", "The comparison with measurements had no search of the whole zone, and took every spin–orbit shift from r²SCAN, so it doesn't test how the edges of BiOBr are found here."], "why_null": "Values of other_endings that aren't known to be sound are left out."}, "run_times": ["structure search with the learned potential PET-MAD and D3 (64 atoms): 175 s on 16 vCPUs (AMD EPYC).", "r²SCAN+rVV10 potentials and edges of a bulk crystal in our DFT code, 2 runs (2 to 6 atoms): 5 to 6 s each on 16 vCPUs (AMD EPYC, Intel Xeon).", "HSE06 band edges of a bulk crystal in our DFT code, 2 runs (2 to 6 atoms): 6 to 8 s each on 16 vCPUs (AMD EPYC).", "r²SCAN+rVV10 relaxation of a slab in our DFT code, 5 runs (28 to 64 atoms): 27 to 204 s each on 16 vCPUs (AMD EPYC, Intel Xeon).", "r²SCAN+rVV10 single point of a slab in our DFT code, 5 runs (28 to 64 atoms): 17 to 93 s each on 16 vCPUs (AMD EPYC, Intel Xeon).", "HSE06 band edges of ZnSe, at listed points and over the zone, in our DFT code (2 atoms): 10 s on 16 vCPUs (Intel Xeon).", "HSE06 band edges of BiOBr, at listed points and over the zone, in our DFT code (6 atoms): 13 s on 16 vCPUs (AMD EPYC).", "HSE06 band edges of BiOBr over the zone, without and with spin–orbit coupling, each started from r²SCAN, in our DFT code (6 atoms): 175 s on 16 vCPUs (Intel Xeon)."]}